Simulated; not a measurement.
{"material": "amorphous Ge₁₆Sb₁₄Se₇₀", "family": "chalcogenide glasses", "design": {"Ge": 16, "As": 0, "Sb": 14, "Si": 0, "Ga": 0, "chalcogens": {"Se": 100}}, "nominal_atomic_percent": {"Ge": 16, "Sb": 14, "Se": 70.0}, "method": "One small cell of this glass, which a learned potential quenched from the melt. r²SCAN-D3 in the DFT code relaxed the atoms without spin, in a cell whose volume the potential had set, and HSE06 was run on the result. A gap lies between a cell's highest filled and lowest empty levels at Γ. The gap without tail states leaves about four orbitals per hundred atoms out of each band. The formation energy is from the elements' crystals, with no correction. The quench is many orders of magnitude faster than any real melt's, and the glass has no hydrogen or pores, so a deposited film may be denser or lighter. This composition may crystallise or unmix when it is really melted. In tests r²SCAN-D3 lowered the potential's resting cells by 20 to 75 meV/atom, so the potential's structures are approximate.", "check_against_measurements": "None of these values has been checked against measurements.", "atoms_in_the_cell": {"Ge": 13, "Sb": 12, "Se": 57}, "shows_crystalline_order": false, "formation_energy_ev_per_atom": -0.13, "relaxation": {"converged": true, "steps": 18, "energy_change_ev": -1.962, "largest_force_left_ev_per_angstrom": 0.039}, "structure_from_the_learned_potential": {"cubic_cell_side_angstrom": 13.729, "positions_angstrom": {"Ge": [[11.346, 2.255, 4.598], [5.528, 8.372, 8.118], [4.181, 2.344, 13.371], [7.241, 10.462, 5.599], [2.891, 0.896, 10.137], [9.422, 12.147, 10.902], [12.129, 9.473, 3.95], [1.846, 9.535, 2.674], [7.151, 4.397, 13.287], [0.945, 3.933, 9.314], [7.79, 1.187, 12.036], [0.082, 12.592, 4.882], [12.159, 11.138, 11.729]], "Sb": [[5.908, 11.938, 11.576], [0.545, 7.238, 8.02], [0.939, 9.116, 11.635], [9.143, 13.14, 5.071], [3.918, 7.356, 4.186], [8.52, 9.206, 2.268], [11.477, 3.619, 1.494], [1.735, 1.782, 6.14], [0.549, 3.742, 12.856], [2.586, 11.994, 8.089], [5.385, 6.293, 10.877], [3.738, 3.608, 3.709]], "Se": [[4.741, 11.479, 1.46], [7.928, 10.35, 11.217], [10.326, 1.324, 2.73], [5.128, 10.233, 6.716], [0.534, 9.618, 9.099], [12.552, 0.645, 5.987], [9.841, 2.231, 12.737], [4.542, 6.288, 7.358], [3.071, 4.298, 0.295], [0.381, 4.06, 7.035], [7.893, 6.537, 10.072], [7.152, 3.258, 1.649], [6.949, 12.194, 3.993], [7.875, 8.083, 8.287], [8.236, 0.231, 9.907], [9.681, 3.131, 6.116], [2.076, 5.564, 4.287], [7.975, 1.528, 6.156], [3.172, 3.214, 9.792], [8.9, 11.372, 7.021], [5.351, 1.683, 1.662], [6.272, 5.243, 4.256], [5.982, 2.873, 11.682], [4.548, 10.342, 13.186], [1.705, 1.949, 3.546], [1.378, 6.129, 10.203], [0.676, 11.665, 12.177], [11.783, 6.679, 8.589], [10.428, 10.841, 2.976], [6.482, 5.164, 6.543], [2.214, 11.834, 2.044], [10.259, 7.37, 1.479], [12.934, 10.646, 5.885], [13.389, 1.892, 0.643], [9.268, 4.462, 12.19], [6.19, 6.546, 13.363], [11.265, 11.537, 9.55], [7.083, 13.224, 13.505], [10.929, 8.231, 7.074], [7.817, 8.367, 4.633], [4.554, 13.575, 8.79], [0.923, 0.056, 9.066], [4.182, 2.692, 6.098], [2.977, 0.461, 12.515], [12.798, 5.59, 0.139], [4.649, 8.745, 10.296], [10.652, 12.503, 12.932], [3.402, 8.025, 1.705], [2.185, 9.196, 4.992], [13.599, 12.583, 2.544], [12.559, 4.121, 3.822], [13.43, 8.753, 2.079], [12.96, 2.971, 10.583], [11.488, 7.395, 4.956], [9.288, 5.368, 2.153], [12.143, 8.816, 12.188], [2.467, 12.763, 5.528]]}}, "structure_relaxed_by_dft": {"cubic_cell_side_angstrom": 13.729, "positions_angstrom": {"Ge": [[11.327, 2.279, 4.797], [5.535, 8.46, 7.87], [4.369, 2.311, 0.108], [7.27, 10.529, 5.368], [3.027, 0.858, 10.175], [9.253, 12.348, 10.812], [12.02, 9.552, 3.925], [1.786, 9.453, 2.675], [7.484, 4.86, 13.106], [1.171, 3.944, 9.254], [7.878, 1.347, 12.241], [13.612, 12.692, 4.868], [11.836, 11.241, 11.872]], "Sb": [[5.853, 12.047, 11.894], [0.619, 7.312, 8.165], [0.287, 8.904, 12.097], [9.357, 13.116, 5.001], [3.958, 7.361, 3.988], [8.432, 9.444, 2.024], [11.836, 3.307, 1.608], [2.083, 1.775, 6.168], [0.66, 3.654, 12.751], [2.43, 11.858, 8.156], [5.164, 6.342, 10.736], [3.991, 3.343, 3.523]], "Se": [[4.664, 11.392, 1.747], [7.729, 10.566, 10.859], [10.162, 1.406, 2.947], [5.198, 10.404, 6.57], [0.428, 9.53, 9.567], [12.425, 0.645, 6.185], [9.976, 2.451, 12.743], [4.318, 6.547, 7.045], [3.317, 4.221, 0.859], [0.948, 4.326, 6.979], [7.355, 5.926, 9.299], [7.701, 3.984, 1.543], [7.03, 12.445, 3.996], [7.815, 7.945, 8.189], [8.078, 0.572, 10.032], [9.819, 3.003, 6.506], [2.375, 5.352, 4.115], [8.124, 1.401, 6.19], [3.398, 3.113, 9.647], [9.074, 11.065, 6.763], [5.358, 1.474, 2.059], [6.186, 5.063, 3.956], [6.095, 3.055, 12.076], [5.067, 10.158, 13.518], [1.758, 1.959, 3.609], [1.486, 6.091, 10.281], [0.306, 11.456, 12.651], [11.875, 6.482, 8.378], [10.412, 10.947, 2.806], [6.126, 5.174, 6.242], [2.321, 11.718, 2.003], [9.824, 7.303, 1.165], [12.875, 10.663, 5.852], [13.57, 1.697, 0.502], [9.399, 4.492, 11.733], [6.425, 6.932, 12.992], [11.208, 11.798, 9.617], [7.153, 13.449, 0.033], [10.959, 8.207, 7.13], [7.511, 8.458, 4.217], [4.52, 13.286, 8.843], [0.985, 13.639, 9.451], [4.602, 2.175, 5.835], [3.142, 0.587, 12.612], [12.721, 5.289, 0.157], [4.615, 8.77, 10.064], [10.228, 12.558, 13.002], [3.178, 7.97, 1.503], [2.08, 8.912, 4.964], [13.353, 12.801, 2.634], [12.656, 4.032, 3.979], [13.318, 8.827, 2.07], [13.234, 2.828, 10.509], [11.209, 7.523, 4.859], [9.469, 5.393, 2.444], [11.419, 8.92, 12.213], [2.233, 12.705, 5.623]]}}, "run_times": ["a learned potential's quench at 0.5 K/ps in LAMMPS, 4 melts to a run, 4 runs (400 atoms): 5,818 to 7,084 s each on 4 vCPUs (AMD EPYC).", "a learned potential's quench of 6 small cells in LAMMPS (82 atoms): 278 s on 4 vCPUs (AMD EPYC).", "r²SCAN-D3 relaxation, 6 runs (78 to 83 atoms): 193 to 375 s each on 16 vCPUs (AMD EPYC, Intel Xeon).", "r²SCAN-D3 single point, 6 runs (78 to 83 atoms): 11 to 40 s each on 16 vCPUs (AMD EPYC, Intel Xeon).", "HSE06 single point, 6 runs (78 to 83 atoms): 35 to 69 s each on 16 vCPUs (AMD EPYC, Intel Xeon)."]}